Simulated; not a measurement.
{"formula": "La3YCo8P8", "space_group": "P4/mmm", "property": "Bader charges", "method": {"name": "r²SCAN, with Bader's analysis of the density", "program": "our DFT code", "known_error": "In our tests on over 100 crystals, our DFT code's and VASP's mean charges of an element differed by 0.01 e in the median, and by about 0.3 e at most, in perchlorates, where our DFT code's match a calculation with all the electrons."}, "notes": ["Sites are numbered by element in the order of the structure's list, and are given only where an element's atoms differ by 0.05 e or more.", "A Bader charge is not an oxidation state: in a salt it's usually smaller, and in an alloy it also counts how the atoms share the space.", "Our own script averages the atoms' charges, and gives any maximum of the density on a bond between two like atoms of a non-metal or metalloid to those atoms.", "Electrons between the atoms, as in an electride, count as an atom's unless the density has a maximum there.", "The remaining notes are on the crystal's structure and ground state.", "r²SCAN can give a metal moments that are too large, or that the real one lacks, and can choose the wrong order."], "caution": "The crystal's structure or ground state is in some doubt; see the notes after the results.", "structure": {"cell": {"a": 3.827, "c": 21.013}, "sites": [["La", "1a", 0, 0, 0], ["La", "2h", 0.5, 0.5, 0.2597], ["Y", "1b", 0, 0, 0.5], ["Co", "4i", 0, 0.5, 0.1297], ["Co", "4i", 0, 0.5, 0.3891], ["P", "2g", 0, 0, 0.1817], ["P", "2g", 0, 0, 0.3358], ["P", "2h", 0.5, 0.5, 0.0775], ["P", "2h", 0.5, 0.5, 0.4416]], "relaxed_in": "r²SCAN", "starting_structure": "a guess, made by putting other elements into another crystal's structure, and relaxing or resizing it with learned potentials"}, "values": {"mean_charges_e": {"La": 1.55, "Y": 1.72, "Co": 0.06, "P": -0.86}, "charges_of_unlike_sites_e": {"Co1": 0.09, "Co2": 0.04, "P1": -0.86, "P2": -0.91, "P3": -0.86, "P4": -0.81}, "mean_basin_volumes_Å3": {"La": 20.8, "Y": 13.7, "Co": 11.4, "P": 17.6}}, "ground_state": {"method": "r²SCAN", "program": "our DFT code", "energy_above_hull_meV_per_atom": 0, "magnetic_order": "antiferromagnetic", "kind_of_order_is_decided_in_this_method": false}, "notes_on_the_results": {"notes": ["The remaining notes are on the crystal's structure and ground state.", "The magnetic order is undecided, since the lowest states are too close to rank with confidence."]}, "run_times": {"this_property": ["Our DFT code, r²SCAN single point with Bader charges (40 atoms, 162 k-points, spin-polarised): 2.5 min on 16 vCPUs (AMD EPYC)."]}}